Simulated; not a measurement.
{"material": "Fm-3m ThN(111) on P6₃mc GaN(0001)A", "family": "metals on semiconductors and insulators", "design": {"substrate": "GaN", "film": "ThN", "fit": 1}, "method": "One abrupt interface between two stoichiometric slabs in vacuum, at 0 K, with the film strained to the substrate. Indices are on the axes of each space group's standard setting. Each crystal was relaxed beforehand in r²SCAN+rVV10 in VASP. The learned potential PET-MAD ranked its faces and endings, and with D3 chose the arrangement, and but for magnetic metals and some other magnets set the film's thinning and inner displacements and each slab's far face, which DFT holds as they are. r²SCAN+rVV10 in our DFT code (PAW, 480 eV, dipole correction) relaxed up to 6 Å on each side of the interface, and the same atoms of each slab alone, for up to three pairs of endings. The values are those of the pair with the highest work of separation less the cost of its two cuts, which is the potential's less what the bare slabs gain in DFT. Band edges are those of the unstrained bulk crystals in HSE06, plus any spin–orbit shift from r²SCAN in VASP, lined up by the atoms' potentials in each slab's middle, and followed to the interface along any field there.", "check_against_measurements": {"summary": "The barriers were compared with published measurements on 249 pairs, whatever face was measured and with a pair's two barriers related by its measured gap, and were 0.45 eV off for electrons and 0.53 for holes (root mean square), with the largest misses on wide gaps. Their differences between two substrates under one metal beat predicting none, though for electrons only narrowly without the gaps of over 5 eV, but those between two metals on one substrate didn't: they were 0.44 eV off against 0.38, though 70% of those measured at 0.2 eV or more had the right sign. The works were compared with those of 62 pairs, mostly from liquid drops on ceramics or glass and then raised by 28% (the median by which the solid metals' calculated surface energies exceed their liquids' measured surface tensions), and were 0.76 J/m² too high on average, most of all on nitrides, SiC and diamond, and their differences were worse than predicting none (1.04 against 0.54 J/m²). The dipole is unchecked. Where two metals' barriers were calculated to differ by 0.65 eV or more, the measured difference was typically a third of that, so a ranking of metals is the calculation's, and may not hold in real contacts. The 25 electron barriers that were calculated at 0.6 eV or less, with 1.5 eV or more for holes, were 0.5 eV too low on average. About a fifth of the library was added after this comparison: most of its magnets, ordered alloys and semimetals, every crystal of over 24 atoms, and those with Pr, Nd or a noble gas. Eleven electron barriers with those metals, seven of them Cr's, were then 0.77 eV off, or 0.43 without Cr on BN, which was 2.2 eV too low. Three more were stopped unfinished.", "properties": {"electron barrier": {"bar": "missed, with an error in a change of substrate of 0.63 eV, against a bar of 0.40 and 1.31 for predicting no change", "least_change_taken_as_resolved": "0.65 eV"}, "hole barrier": {"bar": "missed, with an error in a change of substrate of 0.80 eV, against a bar of 0.40 and 1.71 for predicting no change", "least_change_taken_as_resolved": "0.8 eV"}}, "failed": {"a barrier's change between two metals on one substrate": "an error of 0.44 eV, against a bar of 0.40 and 0.38 for predicting no change", "work of separation": "an error in a change of 1.04 J/m², against a bar of 0.45 and 0.54 for predicting no change"}}, "known_limit": "Against measurements of liquid metals on crystals with a gap, this method's works of separation did worse than predicting no change. They are those of ideal, clean faces, and can be many times the measured ones, above all on diamond, SiC and nitrides.", "warnings": ["Nothing tests how far the two crystals would react in time, or whether this interface could be grown. Other faces, endings or oxygen contents can give very different values."], "caution": "Some of these results are doubtful; see the notes after them.", "substrate": {"formula": "GaN", "space_group": "P6_3mc", "lattice_lengths_A": [3.182, 3.182, 5.183], "face": "(0001)A", "cells_in_the_ending": 4, "outer_planes_before_relaxing": "N, Ga₄ at 2.0 Å, N₄ at 2.6 Å", "on_the_relaxed_bare_face": "each element's outermost atom lies at a depth of 0.0 Å for N and 1.1 Å for Ga", "hse06_gap_eV": 3.2, "r2scan_rvv10_gap_without_spin_orbit_coupling_eV": 2.32, "spin_orbit_coupling_included": true, "bare_ionisation_energy_eV": 7.55, "bare_electron_affinity_eV": 4.35}, "film": {"formula": "ThN", "space_group": "Fm-3m", "lattice_lengths_A": [5.16, 5.16, 5.16], "face": "(111)", "cells_in_the_ending": 1, "outer_planes_before_relaxing": "Th, N at 1.5 Å, Th at 3.0 Å", "on_the_relaxed_bare_face": "each element's outermost atom lies at a depth of 0.0 Å for Th and 1.4 Å for N", "note": "The lattice lengths are the unstrained crystal's, and the bare levels the strained film's.", "bare_work_function_eV": 3.72}, "fit": "3 cells of ThN(111) on 4 of GaN(0001)A, with [11-2] along [11-20], in 35.1 Å² and 96 atoms; the film is strained by +0.7% and +0.7% in the plane and −0.8% along its normal", "values": {"electron_barrier_eV": 1.68, "hole_barrier_eV": 1.52, "work_of_separation_J_per_m2": 3.78, "shortest_distance_across_A": 2.28, "interface_dipole_eV": -2.31}, "standard_errors": {}, "definitions": {"electron_barrier_eV": "The substrate's conduction edge less the Fermi level.", "hole_barrier_eV": "The Fermi level less the substrate's valence edge.", "work_of_separation_J_per_m2": "The energy to part the interface into two relaxed slabs, with the film still strained.", "shortest_distance_across_A": "The shortest distance between an atom of the substrate and one of the film.", "interface_dipole_eV": "How far joining raises the film's levels against the substrate's, from where a common vacuum level puts them."}, "search": ["the learned potential PET-MAD, with D3's dispersion, relaxed 32 placings of 4 pairs of endings, and has a work of separation of 3.88 J/m² for this one", "GaN(0001)A is made neutral by a partly filled outer plane, and ends, before relaxing and in 4 cells of its face, in N, Ga₄ at 2.0 Å, N₄ at 2.6 Å", "ThN ends, before relaxing and in one cell of its face, in Th, N at 1.5 Å, Th at 3.0 Å"], "other_endings": ["in the same DFT with GaN ending in Ga₃, N₄ at 0.6 Å, Ga₄ at 2.6 Å, which ranks 0.34 J/m² behind: electron barrier 1.08 eV, hole barrier 2.12 eV, dipole +0.23 eV and work of separation 3.78 J/m², with a bare ionisation energy of 5.61 eV for GaN and Th–N nearest across (its joined cell's furthest atom, of Th, moved 2.15 Å; less sure, for a field in a slab, states deep in a bare slab's gap, a rearranged joined cell and the start of a reaction or of mixing)", "in the same DFT with GaN ending in Ga₃, N₄ at 0.6 Å, Ga₄ at 2.6 Å and ThN ending in N, Th at 1.5 Å, N at 3.0 Å, which ranks 0.52 J/m² behind: electron barrier 1.56 eV, hole barrier 1.64 eV, dipole +0.40 eV and work of separation 3.52 J/m², with a bare ionisation energy of 5.61 eV for GaN, a bare work function of 4.37 eV for ThN and N–Ga nearest across (its joined cell's furthest atom, of Th, moved 2.26 Å; less sure, for a field in a slab, states deep in a bare slab's gap, a rearranged joined cell and the start of a reaction or of mixing)"], "bonding": "shortest distance across 2.28 Å (Th–N, the film's atom first); contacts within 1.17 times their covalent radii and 0.7 Å of both atoms' shortest: Th–N 8.6 per nm² at 2.28 Å", "structure": {"cell_A": [[6.365, 0.0, 0.0], [-3.182, 5.512, 0.0], [0.0, 0.0, 48.0]], "symbols": "N N N Ga Ga Ga Ga N N N N Ga Ga Ga Ga N N N N Ga Ga Ga Ga N N N N Ga Ga Ga Ga N N N N Ga Ga Ga Ga N N N N Ga Ga Ga Ga N N N N Ga Ga Ga Ga N N N N Ga Ga Ga Ga N N N N Ga Ga Ga Ga N N Th N Th N Th N Th N Th N Th N Th N Th N Th N Th N Th N Th", "substrate_atoms": 72, "positions_from_the_learned_potential_A": [[3.21, 3.69, 7.06], [1.59, 0.89, 7.06], [-0.03, 3.69, 7.06], [1.59, 4.34, 7.67], [2.97, 1.96, 7.67], [-1.59, 4.59, 7.61], [0.22, 1.96, 7.67], [1.59, 4.61, 9.6], [3.2, 1.83, 9.6], [-1.59, 4.59, 9.63], [-0.01, 1.83, 9.6], [4.77, 0.92, 10.24], [3.21, 3.69, 10.24], [1.59, 0.89, 10.24], [-0.02, 3.69, 10.24], [4.77, 0.92, 12.19], [3.18, 3.67, 12.19], [1.59, 0.92, 12.19], [-0.0, 3.67, 12.19], [1.59, 4.59, 12.82], [3.18, 1.84, 12.82], [-1.59, 4.59, 12.82], [-0.0, 1.84, 12.82], [1.59, 4.59, 14.78], [3.18, 1.84, 14.78], [-1.59, 4.59, 14.78], [-0.0, 1.84, 14.78], [4.77, 0.92, 15.42], [3.18, 3.67, 15.42], [1.59, 0.92, 15.42], [-0.0, 3.67, 15.42], [4.77, 0.92, 17.37], [3.18, 3.67, 17.37], [1.59, 0.92, 17.37], [-0.0, 3.67, 17.37], [1.59, 4.59, 18.01], [3.18, 1.84, 18.01], [-1.59, 4.59, 18.01], [-0.0, 1.84, 18.01], [1.59, 4.59, 19.96], [3.18, 1.84, 19.96], [-1.59, 4.59, 19.96], [-0.0, 1.84, 19.96], [4.77, 0.92, 20.6], [3.18, 3.67, 20.6], [1.59, 0.92, 20.6], [-0.0, 3.67, 20.6], [4.77, 0.92, 22.55], [3.18, 3.67, 22.55], [1.59, 0.92, 22.55], [-0.0, 3.67, 22.55], [1.59, 4.59, 23.19], [3.18, 1.84, 23.19], [-1.59, 4.59, 23.19], [-0.0, 1.84, 23.19], [1.6, 4.61, 25.14], [3.16, 1.83, 25.14], [-1.58, 4.58, 25.14], [-0.0, 1.84, 25.15], [4.76, 0.94, 25.77], [3.18, 3.67, 25.76], [1.58, 0.9, 25.77], [0.02, 3.68, 25.77], [4.72, 0.98, 27.74], [3.17, 3.67, 27.69], [1.55, 0.85, 27.74], [0.08, 3.68, 27.74], [1.66, 4.68, 28.43], [3.06, 1.85, 28.42], [-1.56, 4.49, 28.42], [-0.01, 1.84, 28.31], [0.0, 1.85, 30.25], [2.1, 1.85, 40.94], [4.23, 1.85, 40.19], [3.18, 0.01, 38.33], [2.11, 1.85, 37.09], [4.24, 1.85, 35.66], [3.18, 0.01, 34.13], [2.13, 1.86, 32.7], [4.3, 1.83, 31.25], [-1.08, 3.69, 40.94], [1.04, 3.69, 40.19], [0.0, 1.85, 38.33], [-1.07, 3.69, 37.09], [1.06, 3.69, 35.66], [-0.0, 1.85, 34.14], [-1.08, 3.69, 32.7], [1.02, 3.64, 31.26], [5.29, 0.01, 40.94], [1.04, 0.02, 40.19], [3.18, 3.69, 38.33], [5.3, 0.01, 37.09], [1.06, 0.01, 35.65], [3.18, 3.68, 34.14], [2.14, 5.51, 32.7], [1.04, 0.06, 31.24]], "relaxed_positions_A": [[3.21, 3.69, 7.06], [1.59, 0.89, 7.06], [-0.03, 3.69, 7.06], [1.59, 4.34, 7.67], [2.97, 1.96, 7.67], [-1.59, 4.59, 7.61], [0.22, 1.96, 7.67], [1.59, 4.61, 9.6], [3.2, 1.83, 9.6], [-1.59, 4.59, 9.63], [-0.01, 1.83, 9.6], [4.77, 0.92, 10.24], [3.21, 3.69, 10.24], [1.59, 0.89, 10.24], [-0.02, 3.69, 10.24], [4.77, 0.92, 12.19], [3.18, 3.67, 12.19], [1.59, 0.92, 12.19], [0.0, 3.67, 12.19], [1.59, 4.59, 12.82], [3.18, 1.84, 12.82], [-1.59, 4.59, 12.82], [0.0, 1.84, 12.82], [1.59, 4.59, 14.78], [3.18, 1.84, 14.78], [-1.59, 4.59, 14.78], [0.0, 1.84, 14.78], [4.77, 0.92, 15.42], [3.18, 3.67, 15.42], [1.59, 0.92, 15.42], [0.0, 3.67, 15.42], [4.77, 0.92, 17.37], [3.18, 3.67, 17.37], [1.59, 0.92, 17.37], [0.0, 3.67, 17.37], [1.59, 4.59, 18.01], [3.18, 1.84, 18.01], [-1.59, 4.59, 18.01], [0.0, 1.84, 18.01], [1.59, 4.59, 19.96], [3.18, 1.84, 19.96], [-1.59, 4.59, 19.96], [0.0, 1.84, 19.96], [4.77, 0.92, 20.6], [3.18, 3.67, 20.6], [1.59, 0.92, 20.6], [0.0, 3.67, 20.6], [4.77, 0.92, 22.55], [3.18, 3.67, 22.55], [1.59, 0.92, 22.55], [0.0, 3.67, 22.55], [1.59, 4.59, 23.19], [3.18, 1.84, 23.19], [-1.59, 4.59, 23.19], [0.0, 1.84, 23.19], [1.6, 4.61, 25.14], [3.16, 1.83, 25.14], [-1.58, 4.58, 25.14], [-0.0, 1.84, 25.15], [4.76, 0.94, 25.77], [3.18, 3.67, 25.77], [1.58, 0.89, 25.77], [0.02, 3.68, 25.78], [4.73, 0.99, 27.73], [3.18, 3.67, 27.71], [1.55, 0.84, 27.73], [0.08, 3.68, 27.73], [1.66, 4.7, 28.43], [3.06, 1.84, 28.43], [-1.54, 4.48, 28.44], [-0.0, 1.84, 28.3], [-0.0, 1.84, 30.3], [2.12, 1.86, 41.04], [4.24, 1.86, 40.29], [3.19, 0.02, 38.43], [2.12, 1.86, 37.2], [4.25, 1.86, 35.77], [3.18, 0.01, 34.2], [2.11, 1.87, 32.72], [4.31, 1.84, 31.28], [-1.07, 3.7, 41.04], [1.06, 3.7, 40.29], [0.01, 1.86, 38.43], [-1.06, 3.69, 37.2], [1.07, 3.69, 35.76], [0.01, 1.86, 34.22], [-1.05, 3.67, 32.72], [1.01, 3.64, 31.27], [5.3, 0.02, 41.04], [1.06, 0.02, 40.29], [3.19, 3.7, 38.43], [5.31, 0.02, 37.2], [1.07, 0.02, 35.77], [3.19, 3.69, 34.2], [2.14, 5.54, 32.73], [1.05, 0.08, 31.28]], "largest_force_eV_per_A": 0.02}, "notes_on_the_results": {"warnings": ["Alone, the slab of GaN carries a field, by which its bare levels were moved 0.42 eV.", "Alone, the slab of GaN has states deep in its gap, as a face that isn't fully reconstructed does. Its bare levels, the dipole and the work may therefore be far from a real surface's, and so may the line-up where the crystals hardly bond.", "Alone, the slab of GaN has rearranged, moving an atom of N by 2.0 Å. Its bare levels are that slab's, and the work is measured against it."]}, "run_times": ["structure search with the learned potential PET-MAD and D3 (96 atoms): 187 s on 16 vCPUs (AMD EPYC).", "r²SCAN+rVV10 potentials and edges of a bulk crystal in our DFT code (4 atoms): 6 s on 16 vCPUs (Intel Xeon).", "HSE06 band edges of a bulk crystal in our DFT code (4 atoms): 9 s on 16 vCPUs (Intel Xeon).", "r²SCAN+rVV10 relaxation of a slab in our DFT code, 6 runs (24 to 96 atoms): 37 to 490 s each on 16 vCPUs (AMD EPYC, Intel Xeon).", "r²SCAN+rVV10 single point of a slab in our DFT code, 6 runs (24 to 96 atoms): 22 to 267 s each on 16 vCPUs (AMD EPYC, Intel Xeon).", "r²SCAN+rVV10 relaxation of a slab in our DFT code (96 atoms): 1,787 s on 16 vCPUs (AMD EPYC).", "r²SCAN+rVV10 single point of a slab in our DFT code (96 atoms): 974 s on 16 vCPUs (AMD EPYC)."]}